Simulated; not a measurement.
{"material": "amorphous Si₆₄Ta₃₆ oxide", "family": "silicate, aluminate and oxynitride glasses", "design": {"Al": 0, "Mg": 0, "Sr": 0, "La": 0, "Y": 0, "Sc": 0, "Ta": 36, "Ti": 0, "nitrogen": 0}, "nominal_atomic_percent": {"Si": 20.13, "Ta": 11.32, "O": 68.55}, "method": "One small cell of this glass, which a learned potential quenched from the melt. r²SCAN in the DFT code relaxed the atoms without spin, in a cell whose volume the potential had set, and HSE06 was run on the result. A gap lies between a cell's highest filled and lowest empty levels at Γ, so tail and defect states count. The formation energy is from the elements' crystals and O₂ and N₂ molecules, with no correction. The quench is many orders of magnitude faster than any real melt's, and the glass has no hydrogen or pores, so a deposited film may be denser or lighter. This composition may crystallise or unmix when it is really melted.", "check_against_measurements": "None of these values has been checked against measurements.", "atoms_in_the_cell": {"O": 52, "Si": 16, "Ta": 8}, "shows_crystalline_order": false, "formation_energy_ev_per_atom": -2.932, "r2scan_gap_ev": 4.063, "hse06_gap_ev": 5.243, "relaxation": {"converged": true, "steps": 8, "energy_change_ev": -0.172, "largest_force_left_ev_per_angstrom": 0.052}, "structure_from_the_learned_potential": {"cubic_cell_side_angstrom": 10.622, "positions_angstrom": {"O": [[4.785, 4.344, 9.042], [6.429, 3.583, 5.637], [7.615, 8.366, 2.164], [9.282, 2.155, 0.216], [2.582, 4.36, 7.887], [9.269, 4.057, 9.069], [8.076, 5.855, 1.503], [3.74, 3.598, 5.624], [4.076, 10.474, 3.02], [3.49, 6.344, 5.469], [1.353, 2.779, 6.338], [1.988, 6.516, 8.857], [9.885, 0.481, 7.841], [9.853, 6.652, 8.828], [0.567, 6.275, 0.415], [1.777, 0.196, 6.637], [6.499, 10.509, 3.968], [5.669, 5.565, 0.489], [9.325, 2.634, 5.984], [5.066, 4.855, 3.782], [5.095, 10.199, 8.686], [2.896, 8.111, 3.385], [10.41, 1.535, 2.488], [10.241, 0.428, 4.85], [4.332, 6.526, 8.306], [8.647, 5.367, 6.854], [2.601, 5.424, 2.647], [0.712, 8.616, 9.871], [8.25, 8.589, 4.751], [7.756, 9.861, 9.027], [7.243, 5.695, 9.022], [2.558, 9.409, 1.065], [9.741, 9.608, 2.763], [9.652, 7.005, 3.237], [1.183, 2.969, 0.751], [5.191, 7.223, 2.39], [7.582, 0.046, 6.612], [5.042, 2.131, 3.938], [7.863, 1.863, 8.575], [7.003, 3.464, 10.347], [2.514, 10.438, 9.244], [2.878, 4.957, 10.55], [4.785, 0.011, 5.714], [10.456, 4.659, 2.274], [1.562, 10.378, 3.297], [6.251, 8.363, 7.402], [3.608, 1.914, 7.575], [5.547, 7.848, 5.087], [0.603, 0.409, 0.28], [3.335, 8.813, 6.985], [6.217, 8.19, 10.222], [8.5, 4.737, 3.906]], "Si": [[6.117, 4.729, 9.813], [9.192, 5.563, 2.643], [0.664, 7.013, 9.581], [2.784, 9.551, 2.675], [0.023, 0.176, 3.318], [3.304, 5.335, 8.978], [8.82, 8.39, 3.223], [8.27, 0.407, 8.035], [2.845, 3.175, 6.878], [6.3, 9.13, 8.892], [5.05, 3.553, 4.717], [8.775, 5.501, 8.492], [4.996, 0.533, 4.157], [0.076, 1.793, 0.91], [8.361, 2.868, 9.745], [1.594, 9.848, 10.437]], "Ta": [[4.444, 7.417, 6.692], [8.25, 4.032, 5.596], [3.905, 6.452, 3.579], [3.477, 0.031, 7.655], [6.719, 9.389, 5.483], [0.242, 1.233, 6.399], [6.581, 7.104, 1.137], [1.492, 4.825, 1.208]]}}, "structure_relaxed_by_dft": {"cubic_cell_side_angstrom": 10.622, "positions_angstrom": {"O": [[4.767, 4.307, 9.061], [6.435, 3.52, 5.61], [7.627, 8.372, 2.176], [9.258, 2.114, 0.188], [2.526, 4.363, 7.924], [9.275, 4.069, 9.095], [8.008, 5.861, 1.542], [3.765, 3.647, 5.698], [4.114, 10.406, 3.05], [3.491, 6.412, 5.425], [1.356, 2.755, 6.352], [2.018, 6.561, 8.835], [9.924, 0.509, 7.864], [9.862, 6.653, 8.798], [0.559, 6.233, 0.37], [1.798, 0.191, 6.615], [6.491, 10.533, 4.034], [5.647, 5.616, 0.454], [9.332, 2.626, 5.99], [5.023, 4.828, 3.782], [5.136, 10.268, 8.693], [2.882, 8.067, 3.287], [10.409, 1.515, 2.443], [10.267, 0.442, 4.812], [4.364, 6.478, 8.262], [8.596, 5.334, 6.87], [2.547, 5.368, 2.677], [0.69, 8.601, 9.897], [8.305, 8.65, 4.745], [7.786, 9.902, 9.065], [7.243, 5.696, 9.035], [2.566, 9.427, 1.041], [9.834, 9.558, 2.731], [9.64, 6.987, 3.244], [1.142, 2.976, 0.691], [5.192, 7.216, 2.426], [7.627, 0.054, 6.631], [4.939, 2.105, 3.965], [7.862, 1.892, 8.548], [6.993, 3.47, 10.347], [2.512, 10.383, 9.203], [2.855, 4.999, 10.548], [4.747, 0.023, 5.77], [10.406, 4.666, 2.211], [1.614, 10.417, 3.287], [6.241, 8.405, 7.438], [3.557, 1.913, 7.609], [5.61, 7.886, 5.126], [0.621, 0.412, 0.242], [3.329, 8.789, 7.022], [6.205, 8.247, 10.242], [8.506, 4.731, 3.929]], "Si": [[6.103, 4.728, 9.817], [9.157, 5.556, 2.643], [0.676, 7.01, 9.557], [2.805, 9.546, 2.645], [0.063, 0.17, 3.279], [3.309, 5.336, 8.972], [8.848, 8.394, 3.215], [8.305, 0.429, 8.049], [2.828, 3.189, 6.916], [6.327, 9.184, 8.923], [5.033, 3.529, 4.733], [8.771, 5.499, 8.506], [4.971, 0.507, 4.209], [0.06, 1.784, 0.867], [8.353, 2.88, 9.735], [1.596, 9.834, 10.415]], "Ta": [[4.464, 7.44, 6.695], [8.247, 4.007, 5.604], [3.849, 6.406, 3.549], [3.535, 0.035, 7.653], [6.766, 9.388, 5.51], [0.28, 1.196, 6.383], [6.543, 7.131, 1.162], [1.473, 4.803, 1.184]]}}, "run_times": ["a learned potential's quench at 7 K/ps in LAMMPS, 4 melts to a run, 4 runs (397 to 404 atoms): 2,920 to 4,654 s each on 4 vCPUs (AMD EPYC, Intel Xeon).", "a learned potential's quench of 6 small cells in LAMMPS (83 atoms): 178 s on 4 vCPUs (AMD EPYC).", "r²SCAN relaxation, 6 runs (76 to 83 atoms): 36 to 100 s each on 16 vCPUs (AMD EPYC, Intel Xeon).", "r²SCAN single point, 6 runs (76 to 83 atoms): 5 to 16 s each on 16 vCPUs (AMD EPYC, Intel Xeon).", "HSE06 single point, 6 runs (76 to 83 atoms): 12 to 35 s each on 16 vCPUs (AMD EPYC, Intel Xeon)."]}